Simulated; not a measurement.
{"formula": "Rb6ScSe4", "space_group": "P6_3mc", "property": "plasma frequency and Fermi velocity", "method": {"name": "r²SCAN+rVV10", "program": "The DFT code and BoltzTraP2 26.3.1", "known_error": "In our tests on 28 metals, its plasma frequencies missed the measured ones by 13% in the median and were mostly too high, most of all in the magnets Fe and FeSn, at 1.7 and 2.6 times the measured."}, "notes": ["BoltzTraP2 interpolated the bands from 171 irreducible k-points. The sums over the Fermi surface are at 300 K, without spin–orbit coupling. The plasma frequency is Drude's, unscreened. All electrons are taken to have one mean free path λ, which isn't calculated. Correlations that make electrons heavier are left out."], "caution": "Some of these results are doubtful; see the notes after them.", "structure": {"cell": {"a": 10.92, "c": 8.157}, "sites": [["Rb", "6c", 0.1343, 0.8657, 0], ["Rb", "6c", 0.4706, 0.5294, 0.308], ["Sc", "2b", "1/3", "2/3", 0.7048], ["Se", "2b", "1/3", "2/3", 0.021], ["Se", "6c", 0.2048, 0.7952, 0.602]], "relaxed_in": "r²SCAN+rVV10", "starting_structure": "a guess, made by putting other elements into another crystal's structure, and relaxing or resizing it with learned potentials"}, "values": {"plasma_frequency_eV": 0.88, "rms_fermi_velocity_1e5_m_per_s": 2.83, "resistivity_times_mean_free_path_1e-16_ohm_m2": 200, "lowest_plasma_frequency_eV": 0.15, "highest_plasma_frequency_eV": 1.51, "resistivity_times_mean_free_path_along_best_axis_1e-16_ohm_m2": 70.1, "resistivity_times_mean_free_path_along_worst_axis_1e-16_ohm_m2": null}, "ground_state": {"method": "r²SCAN+rVV10", "program": "dft", "energy_above_hull_meV_per_atom": 0, "magnetic_order": "none"}, "notes_on_the_results": {"notes": ["The plasma frequency is 0.15 eV in the ab plane and 1.51 along c, with a root mean square of 0.88. On their own k-mesh, these sums have 0.14 states per eV and atom at the Fermi level.", "The resistivity times λ is 2900 × 10⁻¹⁶ Ω m² in the ab plane and 70.1 along c, with a harmonic mean of 200. A product of over 999 isn't given as a value, since it is only rough, and the k-mesh's noise can make it far too low.", "A plasma frequency under 0.2 eV may be mostly the k-mesh's noise.", "Its free electrons move almost only along one direction. Such a metal often opens a gap by a Peierls distortion, which needs a larger cell or less symmetry than the relaxation allows.", "The remaining notes are on the crystal's structure and ground state.", "The ground state's Fermi level lies about 0.8 eV above a gap of about 2.3 eV, with 2 electrons between them for every 22 atoms."]}, "run_times": {"this_property": ["r²SCAN+rVV10 single point with band energies, 7 runs (22 atoms, 80 k-points): from 30 s (bands at 20 k-points) to 4.8 min (bands at 320 k-points) on 16 vCPUs, summing to 15 min.", "BoltzTraP2, band interpolation and Boltzmann transport, 4 runs (22 atoms): from 2 s (3 bands, 20 irreducible k-points) to 3 s (4 bands, 171 irreducible k-points) on 4 vCPUs (Intel Xeon), summing to 10 s.", "Together these used 4.0 vCPU-hours."]}}